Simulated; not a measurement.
{"formula": "Nb3SiS6", "space_group": "P6_322", "property": "Bader charges", "method": {"name": "r²SCAN, with Bader's analysis of the density", "program": "our DFT code", "known_error": "In our tests on over 100 crystals, our DFT code's and VASP's mean charges of an element differed by 0.01 e in the median, and by about 0.3 e at most, in perchlorates, where our DFT code's match a calculation with all the electrons."}, "notes": ["A Bader charge is not an oxidation state: in a salt it's usually smaller, and in an alloy it also counts how the atoms share the space.", "Our own script averages the atoms' charges, and gives any maximum of the density on a bond between two like atoms of a non-metal or metalloid to those atoms.", "Electrons between the atoms, as in an electride, count as an atom's unless the density has a maximum there."], "structure": {"cell": {"a": 5.784, "c": 12.568}, "sites": [["Nb", "2a", 0, 0, 0], ["Nb", "4f", "1/3", "2/3", 0.5054], ["Si", "2c", "1/3", "2/3", 0.25], ["S", "12i", 0.0088, 0.339, 0.3747]], "relaxed_in": "r²SCAN", "starting_structure": "a guess, made by putting other elements into another crystal's structure, and relaxing or resizing it with learned potentials"}, "values": {"mean_charges_e": {"Nb": 1.53, "Si": 1.44, "S": -1.0}, "mean_basin_volumes_Å3": {"Nb": 13.3, "Si": 10.9, "S": 21.9}}, "ground_state": {"method": "r²SCAN", "program": "our DFT code", "energy_above_hull_meV_per_atom": 92, "magnetic_order": "none"}, "run_times": {"this_property": ["Our DFT code, r²SCAN single point with Bader charges (20 atoms, 324 k-points): 18 s on 16 vCPUs (AMD EPYC)."]}}